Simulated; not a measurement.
{"reaction": "MoCp2Cl2 + AlH3 → MoHCp2Cl + AlH2Cl", "what": "Exchange of ligands in the gas: Cl on Mo changes places with H on the Al of AlH3.", "abbreviations": {"Cp": "cyclopentadienyl, C5H5"}, "about": "One reaction of two uncharged molecules in the gas. The first is a precursor for atomic layer or chemical vapour deposition, a fragment of one or the product of its earlier exchanges, and the other a co-reactant, etchant, by-product or radical that it may meet. Such reactions run where doses overlap, and are only analogues of those on a surface. The reaction was listed by rule, so the same pair may react faster in another way, and its molecules may never have been made. Each is taken as a monomer, though some, such as BH3 and many of Al's, dimerise. Formulas show which atoms are joined, and no multiple bonds.", "method": {"program": "PySCF 2.15.1, in Gaussian basis sets with density fitting. Elements beyond Kr have scalar-relativistic core potentials, and lighter ones no relativity.", "search": "The learned potential OrbMol-v2 searched each molecule's shapes, conformers and spins. It sought the path from random guesses with the bonds half made, and by drawing the free molecules together, and followed each saddle down on both sides. Isomers of one complex are taken to interconvert freely.", "structures": "The lowest few forms of each molecule and the lowest path's saddles were relaxed in ωB97X-D3(BJ), in def2-TZVP with def2-SVP on C and H. So were that path's intermediates, and the reactants' complex and the deepest one where the potential binds them by over 34 kJ/mol, in one whole spin. That functional also gave the harmonic vibrations (by finite differences), the dipoles, the Mayer bond orders and the Hirshfeld charges, whose free atoms are spherical, spin-restricted Hartree–Fock ones.", "energies": "Single points on those structures in def2-TZVPD, with no counterpoise correction. ωB97M-V is the main method, and each molecule has the spin that is lowest in it. Open shells are unrestricted, and so is a singlet saddle, pair's complex or molecule with a partly filled d shell, where ωB97X-D3(BJ) finds that lower. Those states were tested for stability only in that functional, from which the others start. The d⁰ molecules of Cr, Ru and Os were tested too, unless a doubt says otherwise, but are taken as open shells only where all four functionals prefer that by 8 kJ/mol or more, since exact exchange favours it. Other singlet molecules are restricted and untested. r²SCAN has no exact exchange, and usually puts barriers too low. Spin–orbit coupling is left out, but for the levels of free O, OH and halogen atoms, which are from separate first-order PBE0 runs in our DFT code.", "thermal_terms": "Ideal gases at 1 bar, of rigid rotors with unscaled harmonic vibrations, each in one conformer. The entropy of modes under about 100 cm⁻¹ is damped by Grimme's formula. All the methods share these terms.", "rates": "Transition-state theory from the free reactants over each saddle, with Eckart's tunnelling. That is in series with their meeting, as hard spheres 5 Å across, and with the products' parting, by detailed balance with such a meeting (or for a single product, with its falling apart at kT/h). They're forward rates, in the limit of high pressure, with any complex in a steady state. An error of 10 kJ/mol changes one eightfold at 300 °C. The shared entropies' error can be tenfold too, and isn't in the spread."}, "known_errors": ["Against measurements on small molecules, ωB97M-V missed three of our five marks. Its reaction enthalpies are off by 7 kJ/mol on average (8%) in 27 cases with no transition metal, which passed, and by 20 (24%) in 14 with one, which missed. Its 16 rates of abstraction are off threefold on average, which passed. Its 12 other rates are off twentyfold, and their changes between like cases by 106%, which missed. The worst are its only two of transition metals: Ti(NMe2)4 with NH3 is ten million times too slow, for no known reason, and Fe(CO)4 with H2, which changes spin, 20,000 times too fast. Its 20 activation energies are off by 7 kJ/mol (42%), which missed. In that order CCSD(T), which lacks that Ti case, is off by 6%, 16%, elevenfold, eightfold and 21%. Four more cases have no calculated rate. Nearly all the rates are of silanes and germanes, and none is of Mo, W, Ru, Rh or Ir, nor of an exchange between centres, a silylation, an addition to an oxo or a transfer of O.", "In 47 random cases with a rate, most of them small, a separate search from other random starts gave one over ten times higher in 1 (2%), by 300,000 times, and over ten times lower in 2.", "DFT refines only the potential's lowest saddle for a stage, unless that fails. "], "molecules": {"MoCp2Cl2": {"spin": "singlet", "reacting_bonds": ["Mo–Cl 2.44 Å, order 0.91"], "charges_e": ["Mo +0.50"], "dipole_D": 7.45, "symmetry_number": 1}, "AlH3": {"spin": "singlet", "reacting_bonds": ["Al–H 1.59 Å, order 0.95"], "charges_e": ["Al +0.49"], "dipole_D": 0.0, "symmetry_number": 6}, "MoHCp2Cl": {"spin": "singlet", "reacting_bonds": ["Mo–H 1.65 Å, order 0.84"], "charges_e": ["Mo +0.43"], "dipole_D": 5.06, "symmetry_number": 1}, "AlH2Cl": {"spin": "singlet", "reacting_bonds": ["Al–Cl 2.10 Å, order 1.18"], "charges_e": ["Al +0.52"], "dipole_D": 1.3, "symmetry_number": 2}}, "reaction_enthalpy_at_298_K_kJ_mol": {"ωB97M-V": -115.9, "PW6B95-D3(BJ)": -112.2, "PBE0-D3(BJ)": -120.4, "r²SCAN-D4": -120.6, "range": "8.4 kJ/mol, 7% of their mean size", "signs": "agree"}, "of_which_zero_point_kJ_mol": 6.5, "ωB97M-V_reaction_free_energy_at_1_bar_kJ_mol": {"100 °C": -117.6, "200 °C": -118.0, "300 °C": -118.4, "400 °C": -118.7}, "paths": [{"whole_spin": "singlet", "tries": 280, "path": "The lowest found. A lower one may exist.", "stages": [{"imaginary_mode_cm-1": "582i", "enthalpy_over_the_free_reactants_at_298_K_kJ_mol": {"ωB97M-V": 2.7, "PW6B95-D3(BJ)": -6.4, "PBE0-D3(BJ)": -4.1, "r²SCAN-D4": -6.6, "range": "9.3 kJ/mol, of values near zero", "signs": "differ"}, "of_which_zero_point_kJ_mol": 6.1, "entropy_at_298_K_J_mol_K": -160.3, "parting": ["Mo–Cl 3.17 Å, order 0.26", "Al–H 1.63 Å, order 0.67"], "forming": ["Mo–H 2.40 Å, order 0.25", "Al–Cl 2.20 Å, order 0.83"], "other_bonds_between_the_two": ["Mo–Al 3.59 Å, order 0.14"], "charge_on_the_first_reactants_atoms_e": 0.36, "structure_Å": "Mo 0.00 0.00 0.00; C -1.18 -1.54 -1.08; H -0.96 -2.60 -1.00; C -2.09 -0.77 -0.29; H -2.72 -1.16 0.50; C -2.10 0.58 -0.78; H -2.66 1.41 -0.37; C -1.25 0.62 -1.91; H -0.99 1.52 -2.47; C -0.66 -0.65 -2.09; H 0.09 -0.90 -2.83; C 0.49 -1.11 1.86; H 0.67 -2.18 1.86; C 1.49 -0.08 1.73; H 2.54 -0.25 1.51; C 0.87 1.18 1.86; H 1.36 2.14 1.72; C -0.52 0.98 2.03; H -1.27 1.77 2.12; C -0.75 -0.43 2.08; H -1.70 -0.91 2.30; Cl 1.86 -1.37 -0.85; Cl 2.22 1.69 -1.51; Al 0.87 3.34 -0.98; H 1.55 4.31 0.10; H -0.21 2.38 -0.23; H 0.19 3.96 -2.30"}], "lowest_complexes_found": [{"what": "the products' complex", "enthalpy_over_the_free_reactants_at_298_K_kJ_mol": {"ωB97M-V": -238.3, "PW6B95-D3(BJ)": -236.7, "PBE0-D3(BJ)": -242.5, "r²SCAN-D4": -238.4, "range": "5.8 kJ/mol, 2% of their mean size", "signs": "agree"}, "entropy_at_298_K_J_mol_K": -162.2, "parting": ["Mo–Cl 4.21 Å, order 0.00", "Al–H 2.90 Å, order 0.00"], "forming": ["Mo–H 1.65 Å, order 0.82", "Al–Cl 2.16 Å, order 0.96"], "other_bonds_between_the_two": ["Cl–Al 2.31 Å, order 0.59"], "charge_on_the_first_reactants_atoms_e": 0.16}, {"what": "the reactants' complex", "enthalpy_over_the_free_reactants_at_298_K_kJ_mol": {"ωB97M-V": -111.6, "PW6B95-D3(BJ)": -115.1, "PBE0-D3(BJ)": -112.0, "r²SCAN-D4": -109.8, "range": "5.3 kJ/mol, 5% of their mean size", "signs": "agree"}, "entropy_at_298_K_J_mol_K": -159.0, "parting": ["Mo–Cl 2.48 Å, order 0.71", "Al–H 1.61 Å, order 0.90"], "forming": ["Mo–H 3.71 Å, order 0.00", "Al–Cl 2.34 Å, order 0.57"], "charge_on_the_first_reactants_atoms_e": 0.36}]}], "rates": {"°C": [100, 200, 300, 400], "log10_rate_constant_cm3_per_molecule_and_s": {"ωB97M-V": [-15.2, -15.0, -14.9, -14.8], "PW6B95-D3(BJ)": [-14.0, -14.1, -14.1, -14.1], "PBE0-D3(BJ)": [-14.3, -14.3, -14.3, -14.3], "r²SCAN-D4": [-13.9, -14.0, -14.1, -14.1], "range": [1.3, 1.0, 0.8, 0.7]}, "ωB97M-V_log10_chance_per_collision": [-5.8, -5.7, -5.6, -5.5], "ωB97M-V_limited_at_300_°C_by": "a saddle", "ωB97M-V_tunnelling_factor_at_the_highest_saddle": [1.2, 1.1, 1.1, 1.1]}, "doubts": ["Some of these results are doubtful; see the notes after them."], "notes_on_the_results": {"doubts": ["Its highest saddle lies below the free reactants in electronic energy, where transition-state theory overstates the rate. No barrier was sought on the way into the complex before it."]}, "run_times": ["search over shapes, conformers and spins, with the learned potential OrbMol-v2, 4 runs (4 to 23 atoms): 13 to 338 s each on 4 vCPUs (AMD EPYC, Intel Xeon).", "ωB97X-D3(BJ) relaxations and vibrations, and single points in four functionals, in PySCF (23 atoms): 3,498 s on 16 vCPUs (Intel Xeon).", "ωB97X-D3(BJ) relaxations and vibrations, and single points in four functionals, in PySCF, 2 runs (4 atoms): 15 to 25 s each on 4 vCPUs (AMD EPYC).", "ωB97X-D3(BJ) relaxations and vibrations, and single points in four functionals, in PySCF (23 atoms): 3,878 s on 8 vCPUs (AMD EPYC).", "search for a reaction's path, with the learned potential OrbMol-v2, 2 runs (27 atoms): 1,613 to 1,744 s each on 16 vCPUs (AMD EPYC).", "ωB97X-D3(BJ) saddle search and vibrations, and single points in four functionals, in PySCF (27 atoms): 5,374 s on 16 vCPUs (AMD EPYC).", "ωB97X-D3(BJ) relaxation of a complex, its vibrations, and single points in four functionals, in PySCF, 2 runs (27 atoms): 2,579 to 4,010 s each on 16 vCPUs (AMD EPYC)."]}